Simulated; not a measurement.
{"reaction": "Ir(EtCp)(chd) + CH3 → Ir(cyclo[C(CHCH3)CHCHCHCH])(chd) + CH4", "what": "Abstraction in the gas: CH3 takes H from C.", "abbreviations": {"EtCp": "ethylcyclopentadienyl, C7H9", "chd": "1,3-cyclohexadiene, C6H8"}, "about": "One reaction of two uncharged molecules in the gas. The first is a precursor for atomic layer or chemical vapour deposition, a fragment of one or the product of its earlier exchanges, and the other a co-reactant, etchant, by-product or radical that it may meet. Such reactions run where doses overlap, and are only analogues of those on a surface. The reaction was listed by rule, so the same pair may react faster in another way, and its molecules may never have been made. Each is taken as a monomer, though some, such as BH3 and many of Al's, dimerise. Formulas show which atoms are joined, and no multiple bonds.", "method": {"program": "PySCF 2.15.1, in Gaussian basis sets with density fitting. Elements beyond Kr have scalar-relativistic core potentials, and lighter ones no relativity.", "search": "The learned potential OrbMol-v2 searched each molecule's shapes, conformers and spins. It sought the path from random guesses with the bonds half made, and by drawing the free molecules together, and followed each saddle down on both sides. Isomers of one complex are taken to interconvert freely.", "structures": "The lowest few forms of each molecule and the lowest path's saddles were relaxed in ωB97X-D3(BJ), in def2-TZVP with def2-SVP on C and H. So were that path's intermediates, and the reactants' complex and the deepest one where the potential binds them by over 34 kJ/mol, in one whole spin. That functional also gave the harmonic vibrations (by finite differences), the dipoles, the Mayer bond orders and the Hirshfeld charges, whose free atoms are spherical, spin-restricted Hartree–Fock ones.", "energies": "Single points on those structures in def2-TZVPD, with no counterpoise correction. ωB97M-V is the main method, and each molecule has the spin that is lowest in it. Open shells are unrestricted, and so is a singlet saddle, pair's complex or molecule with a partly filled d shell, where ωB97X-D3(BJ) finds that lower. Those states were tested for stability only in that functional, from which the others start. The d⁰ molecules of Cr, Ru and Os were tested too, unless a doubt says otherwise, but are taken as open shells only where all four functionals prefer that by 8 kJ/mol or more, since exact exchange favours it. Other singlet molecules are restricted and untested. r²SCAN has no exact exchange, and usually puts barriers too low. Spin–orbit coupling is left out, but for the levels of free O, OH and halogen atoms, which are from separate first-order PBE0 runs in our DFT code.", "thermal_terms": "Ideal gases at 1 bar, of rigid rotors with unscaled harmonic vibrations, each in one conformer. The entropy of modes under about 100 cm⁻¹ is damped by Grimme's formula. All the methods share these terms.", "rates": "Transition-state theory from the free reactants over each saddle, with Eckart's tunnelling. That is in series with their meeting, as hard spheres 5 Å across, and with the products' parting, by detailed balance with such a meeting (or for a single product, with its falling apart at kT/h). They're forward rates, in the limit of high pressure, with any complex in a steady state. An error of 10 kJ/mol changes one eightfold at 300 °C. The shared entropies' error can be tenfold too, and isn't in the spread."}, "known_errors": ["Against measurements on small molecules, ωB97M-V missed three of our five marks. Its reaction enthalpies are off by 7 kJ/mol on average (8%) in 27 cases with no transition metal, which passed, and by 20 (24%) in 14 with one, which missed. Its 16 rates of abstraction are off threefold on average, which passed. Its 12 other rates are off twentyfold, and their changes between like cases by 106%, which missed. The worst are its only two of transition metals: Ti(NMe2)4 with NH3 is ten million times too slow, for no known reason, and Fe(CO)4 with H2, which changes spin, 20,000 times too fast. Its 20 activation energies are off by 7 kJ/mol (42%), which missed. In that order CCSD(T), which lacks that Ti case, is off by 6%, 16%, elevenfold, eightfold and 21%. Four more cases have no calculated rate. Nearly all the rates are of silanes and germanes, and none is of Mo, W, Ru, Rh or Ir, nor of an exchange between centres, a silylation, an addition to an oxo or a transfer of O.", "In 47 random cases with a rate, most of them small, a separate search from other random starts gave one over ten times higher in 1 (2%), by 300,000 times, and over ten times lower in 2.", "DFT refines only the potential's lowest saddle for a stage, unless that fails. "], "molecules": {"Ir(EtCp)(chd)": {"spin": "singlet", "reacting_bonds": ["C–H 1.10 Å, order 0.94"], "charges_e": ["Ir +0.15", "C -0.07"], "dipole_D": 1.07, "symmetry_number": 1}, "CH3": {"spin": "doublet", "dipole_D": 0.0, "symmetry_number": 6}, "Ir(cyclo[C(CHCH3)CHCHCHCH])(chd)": {"spin": "doublet", "charges_e": ["Ir +0.16"], "dipole_D": 0.8, "symmetry_number": 1}, "CH4": {"spin": "singlet", "reacting_bonds": ["C–H 1.10 Å, order 1.00"], "dipole_D": 0.0, "symmetry_number": 12}}, "reaction_enthalpy_at_298_K_kJ_mol": {"ωB97M-V": -59.9, "PW6B95-D3(BJ)": -71.9, "PBE0-D3(BJ)": -67.4, "r²SCAN-D4": -70.7, "range": "12.0 kJ/mol, 18% of their mean size", "signs": "agree"}, "of_which_zero_point_kJ_mol": 1.7, "reaction_entropy_at_298_K_J_mol_K": 4.1, "ωB97M-V_reaction_free_energy_at_1_bar_kJ_mol": {"100 °C": -61.3, "200 °C": -61.3, "300 °C": -61.2, "400 °C": -61.0}, "paths": [{"whole_spin": "doublet", "tries": 224, "path": "The lowest found. A lower one may exist.", "stages": [{"saddle_between": "the reactants' complex and the products' complex, by descents on the potential, whose saddle is like this one", "imaginary_mode_cm-1": "1698i", "enthalpy_over_the_free_reactants_at_298_K_kJ_mol": {"ωB97M-V": 39.0, "PW6B95-D3(BJ)": 27.3, "PBE0-D3(BJ)": 22.6, "r²SCAN-D4": 21.0, "range": "18.0 kJ/mol, 66% of their mean size", "signs": "agree"}, "of_which_zero_point_kJ_mol": -3.6, "entropy_at_298_K_J_mol_K": -136.7, "parting": ["C–H 1.29 Å, order 0.55"], "forming": ["C–H 1.41 Å, order 0.49"], "charge_on_the_first_reactants_atoms_e": 0.02, "spin_on_them": 0.47, "structure_Å": "Ir 0.00 0.00 0.00; C 3.80 -0.70 1.05; H 4.83 -0.36 0.88; H 3.84 -1.56 1.74; H 3.40 -1.06 0.08; C 2.94 0.42 1.59; H 3.04 1.39 0.76; H 3.35 0.87 2.51; C 1.48 0.13 1.72; C 0.45 1.10 1.92; H 0.60 2.18 2.01; C -0.81 0.42 2.01; H -1.78 0.89 2.16; C -0.57 -0.99 1.87; H -1.31 -1.78 1.94; C 0.85 -1.15 1.66; H 1.36 -2.11 1.52; C 0.81 0.01 -1.94; H 1.88 0.11 -2.13; C -0.04 1.15 -1.77; H 0.34 2.17 -1.80; C -1.39 0.79 -1.39; H -2.02 1.63 -1.05; C -2.14 -0.28 -2.16; H -2.49 0.12 -3.13; H -3.05 -0.56 -1.60; C -1.23 -1.51 -2.36; H -1.68 -2.40 -1.90; H -1.09 -1.74 -3.43; C 0.12 -1.24 -1.70; H 0.77 -2.12 -1.63; C 3.14 2.43 -0.20; H 2.19 2.96 -0.10; H 4.02 3.01 0.09; H 3.24 1.90 -1.15"}], "lowest_complexes_found": [{"what": "the reactants' complex", "enthalpy_over_the_free_reactants_at_298_K_kJ_mol": {"ωB97M-V": -4.3, "PW6B95-D3(BJ)": -5.2, "PBE0-D3(BJ)": -5.1, "r²SCAN-D4": -4.0, "range": "1.2 kJ/mol, of values near zero", "signs": "agree"}, "entropy_at_298_K_J_mol_K": -105.3, "parting": ["C–H 1.10 Å, order 0.93"], "forming": ["C–H 2.82 Å, order 0.02"], "charge_on_the_first_reactants_atoms_e": 0.0, "spin_on_them": 0.03}]}], "rates": {"°C": [100, 200, 300, 400], "log10_rate_constant_cm3_per_molecule_and_s": {"ωB97M-V": [-18.2, -17.3, -16.6, -16.1], "PW6B95-D3(BJ)": [-16.6, -16.0, -15.6, -15.2], "PBE0-D3(BJ)": [-16.0, -15.5, -15.1, -14.8], "r²SCAN-D4": [-15.8, -15.4, -15.0, -14.7], "range": [2.4, 1.9, 1.6, 1.4]}, "ωB97M-V_log10_chance_per_collision": [-8.9, -8.1, -7.5, -7.0], "ωB97M-V_limited_at_300_°C_by": "a saddle", "ωB97M-V_tunnelling_factor_at_the_highest_saddle": [8.2, 3.4, 2.3, 1.8]}, "run_times": ["search over shapes, conformers and spins, with the learned potential OrbMol-v2, 2 runs (30 to 31 atoms): 168 to 228 s each on 16 vCPUs (AMD EPYC).", "ωB97X-D3(BJ) relaxations and vibrations, and single points in four functionals, in PySCF, 2 runs (30 to 31 atoms): 3,992 to 7,971 s each on 16 vCPUs (AMD EPYC).", "search over shapes, conformers and spins, with the learned potential OrbMol-v2, 2 runs (4 to 5 atoms): 9 to 13 s each on 4 vCPUs (AMD EPYC, Intel Xeon).", "ωB97X-D3(BJ) relaxations and vibrations, and single points in four functionals, in PySCF, 2 runs (4 to 5 atoms): 15 to 17 s each on 4 vCPUs (AMD EPYC).", "search for a reaction's path, with the learned potential OrbMol-v2, 2 runs (35 atoms): 2,380 to 2,921 s each on 16 vCPUs (AMD EPYC).", "ωB97X-D3(BJ) saddle search and vibrations, and single points in four functionals, in PySCF (35 atoms): 5,939 s on 16 vCPUs (AMD EPYC).", "ωB97X-D3(BJ) relaxation of a complex, its vibrations, and single points in four functionals, in PySCF (35 atoms): 8,674 s on 16 vCPUs (Intel Xeon)."]}